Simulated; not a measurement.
{"series": "Core-level shifts of the host's atoms around an interstitial guest next to a vacancy of Si in SiGe, ordered as zinc blende (the real alloy is random)", "what_changes": "the guest and the charge, and with them at times the shape or the kind of site", "about": "These values are gathered from the members' own records, and the series may have further members that aren't given here. A pair of members is compared in the methods that have both. The methods disagree on it if two put it in opposite orders, each by more than any stated margin, and it's otherwise too close to tell if one is within that margin. Signs are counted likewise. A percentage is null where the mean size is within the margin. Agreement between methods doesn't show that they're right.", "quantities": [{"quantity": "the Ge 2p shift of the defect's own Ge, or else of the one whose bonds it changes most, or if our count of bonds finds none, of the one within 5.5 Å that has the largest initial-state shift, against its own site in the perfect crystal (or, if it's on none, the mean of the sites), in eV", "methods_and_checks": ["Each is a ΔSCF shift in VASP, with a whole core hole, on r²SCAN's structure in a cell of 216 sites, and is positive for a higher binding energy. A small v is a vacancy. This method missed its lab check: r²SCAN's shifts of hosts' atoms were a mean 56% off those measured for the same bonds at surfaces, at interfaces and in films, mostly too large at charged defects and too small at neutral ones, and its shifts of guests were 89% off. That of Si–H in silicon had the wrong sign, and no metal's line was checked. With one k-point, atoms that should be alike beside a deep defect in silicon can differ in their places and shifts, and the most shifted of them is the one given. This host's narrow gap probably gives it the same error."], "members": [{"member": "v_Si–H_i(+1)", "note": "The Ge is on or near a site of its own, 1.5 Å from the nearest part of the defect, and has 1 H at 1.54 Å and 3 Si at 2.39 Å.", "r²SCAN": 0.06, "HSE06": 0.07, "PBEsol": 0.03}, {"member": "v_Si–H_i(-3)", "note": "The Ge is on or near a site of its own, 1.5 Å from the nearest part of the defect, and has 1 H at 1.54 Å and 3 Si at 2.38 to 2.39 Å. With the hole the far atoms feel only part of the charge that they do of a hole in the perfect crystal (-50% in PBEsol). So some charge may have fallen towards that hole, or another final state may lie close by, and this shift is less sure.", "r²SCAN": -0.8, "HSE06": -0.82, "PBEsol": -0.74}], "agreement": {"margin": 0.1, "all methods": {"on_each_member's_sign": {"agree": 1, "disagree": 0, "too_close_to_tell": 1}, "on_each_pair's_order": {"agree": 1, "disagree": 0}}, "HSE06 against r²SCAN": {"on_each_member's_sign": {"agree": 1, "disagree": 0, "too_close_to_tell": 1}, "on_each_pair's_order": {"agree": 1, "disagree": 0}, "mean_difference": -0.005, "mean_absolute_difference_as_percent_of_the_mean_size": 3.5, "mean_absolute_difference_in_changes_between_members_as_percent_of_their_mean_size": 3.5}, "PBEsol against r²SCAN": {"on_each_member's_sign": {"agree": 1, "disagree": 0, "too_close_to_tell": 1}, "on_each_pair's_order": {"agree": 1, "disagree": 0}, "mean_difference": 0.015, "mean_absolute_difference_as_percent_of_the_mean_size": 10.5, "mean_absolute_difference_in_changes_between_members_as_percent_of_their_mean_size": 10.5}}}, {"quantity": "the Si 2p shift of the defect's own Si, or else of the one whose bonds it changes most, or if our count of bonds finds none, of the one within 5.5 Å that has the largest initial-state shift, against its own site in the perfect crystal (or, if it's on none, the mean of the sites), in eV", "methods_and_checks": ["Each is a ΔSCF shift in VASP, with a whole core hole, on r²SCAN's structure in a cell of 216 sites, and is positive for a higher binding energy. A small v is a vacancy. This method missed its lab check: r²SCAN's shifts of hosts' atoms were a mean 56% off those measured for the same bonds at surfaces, at interfaces and in films, mostly too large at charged defects and too small at neutral ones, and its shifts of guests were 89% off. That of Si–H in silicon had the wrong sign, and no metal's line was checked. In our tests on a few gas molecules, the frozen core of this PAW file for Si made Si 2p shifts about 10% larger than all-electron ΔSCF's in PySCF with bonds to F or Cl, and about 20% with bonds to O. With one k-point, atoms that should be alike beside a deep defect in silicon can differ in their places and shifts, and the most shifted of them is the one given. This host's narrow gap probably gives it the same error."], "members": [{"member": "v_Si–H_i(+1)", "note": "The Si is on or near a site of its own, 3.8 Å from the nearest part of the defect, and has 4 Ge at 2.40 to 2.44 Å. It was chosen for its initial-state shift.", "r²SCAN": 0.18, "HSE06": 0.24, "PBEsol": 0.16}, {"member": "v_Si–H_i(-3)", "note": "The Si is on or near a site of its own, 3.8 Å from the nearest part of the defect, and has 4 Ge at 2.40 to 2.42 Å. It was chosen for its initial-state shift.", "r²SCAN": -0.92, "HSE06": -0.94, "PBEsol": -0.86}], "agreement": {"margin": 0.1, "all methods": {"on_each_member's_sign": {"agree": 2, "disagree": 0}, "on_each_pair's_order": {"agree": 1, "disagree": 0}}, "HSE06 against r²SCAN": {"on_each_member's_sign": {"agree": 2, "disagree": 0}, "on_each_pair's_order": {"agree": 1, "disagree": 0}, "mean_difference": 0.02, "mean_absolute_difference_as_percent_of_the_mean_size": 7.3, "mean_absolute_difference_in_changes_between_members_as_percent_of_their_mean_size": 7.3}, "PBEsol against r²SCAN": {"on_each_member's_sign": {"agree": 2, "disagree": 0}, "on_each_pair's_order": {"agree": 1, "disagree": 0}, "mean_difference": 0.02, "mean_absolute_difference_as_percent_of_the_mean_size": 7.3, "mean_absolute_difference_in_changes_between_members_as_percent_of_their_mean_size": 7.3}}}]}